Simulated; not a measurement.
{"series": "Defects on a site of Ga in β-Ga2O3, at the charge +2", "what_changes": "the guest", "about": "These values are gathered from the members' own records, and the series may have further members that aren't given here. A pair of members is compared in the methods that have both. The methods disagree on it if two put it in opposite orders, each by more than any stated margin, and it's otherwise too close to tell if one is within that margin. Signs are counted likewise. A percentage is null where the mean size is within the margin. Agreement between methods doesn't show that they're right.", "quantities": [{"quantity": "the relaxation volume with the Fermi level tied to the conduction band's edge, in Å³", "methods_and_checks": ["Plane-wave PAW DFT, from supercells' stresses, with each method on its own lattice. Against measurements, and as a share of their mean size, HSE06 missed the volumes of 12 dopants in Si, Ge, GaAs and diamond by 20% on average, the pressure shifts of 16 levels in Si, Ge, GaAs and InP by 19%, and the traceless dipoles of 6 defects in Si and diamond by 26%, with every clear sign right. Most of those levels' shifts are largely the band's own. No other host was checked, and so no oxide or nitride."], "members": [{"member": "As on a site of Ga", "HSE06": 16.1, "DD-r²SCAN": 15.3, "r²SCAN": 15.4}, {"member": "Au on a site of Ga", "HSE06": 19.0, "DD-r²SCAN": 18.4, "r²SCAN": 18.8}, {"member": "Bi on a site of Ga", "HSE06": 25.4, "DD-r²SCAN": 24.5, "r²SCAN": 25.2}, {"member": "Cr on a site of Ga", "HSE06": 16.1, "DD-r²SCAN": 15.4, "r²SCAN": 15.3}, {"member": "Ir on a site of Ga", "HSE06": 17.9, "DD-r²SCAN": 17.5, "r²SCAN": 17.6}, {"member": "Mo on a site of Ga", "HSE06": 19.1, "DD-r²SCAN": 18.7, "r²SCAN": 18.7}, {"member": "Nb on a site of Ga", "HSE06": 20.6, "DD-r²SCAN": 20.3, "r²SCAN": 20.1}, {"member": "Os on a site of Ga", "HSE06": 18.7, "DD-r²SCAN": 18.3, "r²SCAN": 18.2}, {"member": "P on a site of Ga", "HSE06": 12.8, "DD-r²SCAN": 12.1, "r²SCAN": 11.9}, {"member": "Re on a site of Ga", "HSE06": 19.2, "DD-r²SCAN": 18.8, "r²SCAN": 18.7}, {"member": "Rh on a site of Ga", "HSE06": 16.7, "DD-r²SCAN": 16.3, "r²SCAN": 16.5}, {"member": "Sb on a site of Ga", "HSE06": 20.3, "DD-r²SCAN": 19.7, "r²SCAN": 19.9}, {"member": "Ta on a site of Ga", "HSE06": 20.9, "DD-r²SCAN": 20.6, "r²SCAN": 20.2}, {"member": "Tc on a site of Ga", "HSE06": 18.1, "DD-r²SCAN": 17.8, "r²SCAN": 17.8}, {"member": "W on a site of Ga", "HSE06": 19.8, "DD-r²SCAN": 19.4, "r²SCAN": 19.2}, {"member": "vanadium on a site of Ga", "HSE06": 17.0, "DD-r²SCAN": 16.4, "r²SCAN": 16.2}], "agreement": {"margin": 0.7, "all methods": {"on_each_member's_sign": {"agree": 16, "disagree": 0}, "on_each_pair's_order": {"agree": 99, "disagree": 0, "too_close_to_tell": 21}}, "DD-r²SCAN against HSE06": {"on_each_member's_sign": {"agree": 16, "disagree": 0}, "on_each_pair's_order": {"agree": 101, "disagree": 0, "too_close_to_tell": 19}, "mean_difference": -0.513, "mean_absolute_difference_as_percent_of_the_mean_size": 2.8, "mean_absolute_difference_in_changes_between_members_as_percent_of_their_mean_size": 7.1}, "r²SCAN against HSE06": {"on_each_member's_sign": {"agree": 16, "disagree": 0}, "on_each_pair's_order": {"agree": 100, "disagree": 0, "too_close_to_tell": 20}, "mean_difference": -0.5, "mean_absolute_difference_as_percent_of_the_mean_size": 2.7, "mean_absolute_difference_in_changes_between_members_as_percent_of_their_mean_size": 9.0}}}]}